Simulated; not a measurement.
{"formula": "RaVN2", "space_group": "Cmce", "property": "Bader charges", "method": {"name": "r²SCAN, with Bader's analysis of the density", "program": "our DFT code", "known_error": "In our tests on over 100 crystals, our DFT code's and VASP's mean charges of an element differed by 0.01 e in the median, and by about 0.3 e at most, in perchlorates, where our DFT code's match a calculation with all the electrons."}, "notes": ["A Bader charge is not an oxidation state: in a salt it's usually smaller, and in an alloy it also counts how the atoms share the space.", "Our own script averages the atoms' charges, and gives any maximum of the density on a bond between two like atoms of a non-metal or metalloid to those atoms.", "The values leave out spin–orbit coupling.", "The remaining notes are on the crystal's structure and ground state.", "Nearly all the compounds of Ra from which the hull is built are copies of like elements' compounds, so a missing competing phase is likelier than usual."], "caution": "The crystal's structure or ground state is in some doubt; see the notes after the results.", "structure": {"cell": {"a": 5.883, "b": 12.018, "c": 7.91}, "sites": [["Ra", "8f", 0, 0.1669, 0.0693], ["V", "8f", 0, 0.0516, 0.641], ["N", "8e", 0.25, 0.3933, 0.25], ["N", "8f", 0, 0.1032, 0.4176]], "relaxed_in": "r²SCAN", "starting_structure": "a guess, made by putting other elements into another crystal's structure, with its cell estimated from like compounds, by learned potentials and a fit to DFT's volumes"}, "values": {"mean_charges_e": {"Ra": 1.46, "V": 1.72, "N": -1.59}, "mean_basin_volumes_Å3": {"Ra": 28.0, "V": 8.8, "N": 16.6}}, "ground_state": {"method": "r²SCAN", "program": "our DFT code", "energy_above_hull_meV_per_atom": 13, "magnetic_order": "none"}, "notes_on_the_results": {"notes": ["The remaining notes are on the crystal's structure and ground state.", "In r²SCAN, a gap as narrow as this crystal's is often half the real one, or less."]}, "run_times": {"this_property": ["Our DFT code, r²SCAN single point with Bader charges (16 atoms, 160 k-points): 56 s on 4 vCPUs (Intel Xeon)."]}}